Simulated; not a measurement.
{"material": "Pm-3m YPt₃(100) on Pnma Ca₂Sn(001)", "family": "metals on semiconductors and insulators", "design": {"substrate": "Ca2Sn", "film": "YPt3", "fit": 1}, "method": "One abrupt interface between two stoichiometric slabs in vacuum, at 0 K, with the film strained to the substrate. Indices are on the axes of each space group's standard setting. Each crystal was relaxed beforehand in r²SCAN+rVV10 in VASP. The learned potential PET-MAD ranked its faces and endings, and with D3 chose the arrangement, and but for magnetic metals and some other magnets set the film's thinning and inner displacements and each slab's far face, which DFT holds as they are. r²SCAN+rVV10 in our DFT code (PAW, 480 eV, dipole correction) relaxed up to 6 Å on each side of the interface, and the same atoms of each slab alone, for up to three pairs of endings. The values are those of the pair with the highest work of separation less the cost of its two cuts, which is the potential's less what the bare slabs gain in DFT. Band edges are those of the unstrained bulk crystals in HSE06, plus any spin–orbit shift from r²SCAN in VASP, lined up by the atoms' potentials in each slab's middle, and followed to the interface along any field there.", "check_against_measurements": {"summary": "The barriers were compared with published measurements on 249 pairs, whatever face was measured and with a pair's two barriers related by its measured gap, and were 0.45 eV off for electrons and 0.53 for holes (root mean square), with the largest misses on wide gaps. Their differences between two substrates under one metal beat predicting none, though for electrons only narrowly without the gaps of over 5 eV, but those between two metals on one substrate didn't: they were 0.44 eV off against 0.38, though 70% of those measured at 0.2 eV or more had the right sign. The works were compared with those of 62 pairs, mostly from liquid drops on ceramics or glass and then raised by 28% (the median by which the solid metals' calculated surface energies exceed their liquids' measured surface tensions), and were 0.76 J/m² too high on average, most of all on nitrides, SiC and diamond, and their differences were worse than predicting none (1.04 against 0.54 J/m²). The dipole is unchecked. Where two metals' barriers were calculated to differ by 0.65 eV or more, the measured difference was typically a third of that, so a ranking of metals is the calculation's, and may not hold in real contacts. The 25 electron barriers that were calculated at 0.6 eV or less, with 1.5 eV or more for holes, were 0.5 eV too low on average. About a fifth of the library was added after this comparison: most of its magnets, ordered alloys and semimetals, every crystal of over 24 atoms, and those with Pr, Nd or a noble gas. Eleven electron barriers with those metals, seven of them Cr's, were then 0.77 eV off, or 0.43 without Cr on BN, which was 2.2 eV too low. Three more were stopped unfinished.", "properties": {"electron barrier": {"bar": "missed, with an error in a change of substrate of 0.63 eV, against a bar of 0.40 and 1.31 for predicting no change", "least_change_taken_as_resolved": "0.65 eV"}, "hole barrier": {"bar": "missed, with an error in a change of substrate of 0.80 eV, against a bar of 0.40 and 1.71 for predicting no change", "least_change_taken_as_resolved": "0.8 eV"}}, "failed": {"a barrier's change between two metals on one substrate": "an error of 0.44 eV, against a bar of 0.40 and 0.38 for predicting no change", "work of separation": "an error in a change of 1.04 J/m², against a bar of 0.45 and 0.54 for predicting no change"}}, "known_limit": "Against measurements of liquid metals on crystals with a gap, this method's works of separation did worse than predicting no change. They are those of ideal, clean faces, and can be many times the measured ones, above all on diamond, SiC and nitrides.", "warnings": ["Nothing tests how far the two crystals would react in time, or whether this interface could be grown. Other faces, endings or oxygen contents can give very different values."], "caution": "Some of these results are doubtful; see the notes after them.", "substrate": {"formula": "Ca2Sn", "space_group": "Pnma", "lattice_lengths_A": [7.907, 5.04, 9.531], "face": "(001)", "cells_in_the_ending": 1, "outer_planes_before_relaxing": "Ca, Sn at 0.7 Å, Ca at 1.1 Å, Ca at 2.4 Å", "on_the_relaxed_bare_face": "each element's outermost atom lies at a depth of 0.0 Å for Ca and 0.5 Å for Sn", "hse06_gap_eV": 0.38, "r2scan_rvv10_gap_without_spin_orbit_coupling_eV": 0.31, "spin_orbit_coupling_included": true, "bare_ionisation_energy_eV": 2.77, "bare_electron_affinity_eV": 2.39}, "film": {"formula": "YPt3", "space_group": "Pm-3m", "lattice_lengths_A": [4.088, 4.088, 4.088], "face": "(100)", "cells_in_the_ending": 1, "outer_planes_before_relaxing": "Pt₂, YPt at 2.0 Å", "on_the_relaxed_bare_face": "each element's outermost atom lies at a depth of 0.0 Å for Pt and 1.9 Å for Y", "note": "The lattice lengths are the unstrained crystal's, and the bare levels the strained film's.", "bare_work_function_eV": 5.33}, "fit": "7 cells of YPt₃(100) on 3 of Ca₂Sn(001), with [012] along [1-10], in 119.6 Å² and 174 atoms; the film is strained by +4.0% and −1.7% in the plane and −0.9% along its normal", "values": {"electron_barrier_eV": 0.52, "hole_barrier_eV": -0.14, "work_of_separation_J_per_m2": 3.1, "shortest_distance_across_A": 2.59, "interface_dipole_eV": 2.42}, "standard_errors": {"electron_barrier_eV": 0.2, "hole_barrier_eV": 0.2, "interface_dipole_eV": 0.2}, "definitions": {"electron_barrier_eV": "The substrate's conduction edge less the Fermi level.", "hole_barrier_eV": "The Fermi level less the substrate's valence edge.", "work_of_separation_J_per_m2": "The energy to part the interface into two relaxed slabs, with the film still strained.", "shortest_distance_across_A": "The shortest distance between an atom of the substrate and one of the film.", "interface_dipole_eV": "How far joining raises the film's levels against the substrate's, from where a common vacuum level puts them.", "standard_errors": "Rough allowances for tied endings, a field in a slab, charge in r²SCAN's bands or a semimetal's gap on the k-mesh. They aren't statistical, and leave out the method's own error."}, "search": ["the learned potential PET-MAD, with D3's dispersion, relaxed 32 placings of 2 pairs of endings, and has a work of separation of 3.19 J/m² for this one", "Ca₂Sn ends, before relaxing and in one cell of its face, in Ca, Sn at 0.7 Å, Ca at 1.1 Å, Ca at 2.4 Å", "YPt₃ ends, before relaxing and in one cell of its face, in Pt₂, YPt at 2.0 Å"], "other_endings": ["in the same DFT with YPt₃ ending in YPt, Pt₂ at 2.0 Å, which ranks 1.27 J/m² behind: electron barrier 0.44 eV, hole barrier −0.06 eV, dipole +1.13 eV and work of separation 1.83 J/m², with a bare work function of 3.96 eV for YPt₃ and Pt–Sn nearest across (its joined cell's furthest atom, of Ca, moved 0.53 Å; less sure, for charge in r²SCAN's own bands and a negative barrier)"], "bonding": "shortest distance across 2.59 Å (Pt–Sn, the film's atom first); contacts within 1.17 times their covalent radii and 0.7 Å of both atoms' shortest: Pt–Sn 10.0 per nm² at 2.59–2.99 Å, Pt–Ca 20.9 per nm² at 2.69–3.30 Å", "structure": {"cell_A": [[5.04, 7.907, 0.0], [-10.081, 7.907, 0.0], [0.0, 0.0, 48.0]], "symbols": "Ca Sn Ca Ca Sn Ca Ca Sn Ca Ca Sn Ca Ca Sn Ca Ca Sn Ca Ca Sn Ca Ca Sn Ca Ca Sn Ca Ca Sn Ca Ca Sn Ca Ca Sn Ca Ca Sn Ca Ca Sn Ca Ca Sn Ca Ca Sn Ca Ca Sn Ca Ca Sn Ca Ca Sn Ca Ca Sn Ca Ca Sn Ca Ca Sn Ca Ca Sn Ca Ca Sn Ca Ca Sn Ca Ca Sn Ca Ca Sn Ca Ca Sn Ca Ca Sn Ca Ca Sn Ca Y Pt Pt Pt Y Pt Pt Pt Y Pt Pt Pt Y Pt Pt Pt Y Pt Pt Pt Y Pt Pt Pt Y Pt Pt Pt Y Pt Pt Pt Y Pt Pt Pt Y Pt Pt Pt Y Pt Pt Pt Y Pt Pt Pt Y Pt Pt Pt Y Pt Pt Pt Y Pt Pt Pt Y Pt Pt Pt Y Pt Pt Pt Y Pt Pt Pt Y Pt Pt Pt Y Pt Pt Pt Y Pt Pt Pt", "substrate_atoms": 90, "positions_from_the_learned_potential_A": [[-1.26, 11.69, 6.92], [-3.78, 9.96, 7.48], [-3.79, 14.72, 7.61], [-1.26, 9.06, 9.08], [-6.31, 5.93, 9.38], [-3.78, 11.69, 10.16], [-8.82, 7.76, 11.37], [-1.26, 9.89, 12.12], [-6.3, 5.2, 12.48], [-3.78, 10.62, 13.83], [-3.78, 13.83, 14.2], [-1.26, 8.09, 14.91], [-1.26, 12.04, 16.17], [-3.78, 9.88, 16.88], [-3.78, 14.57, 17.25], [-1.26, 9.15, 18.6], [-6.3, 5.93, 18.97], [-3.78, 11.68, 19.67], [-8.82, 7.73, 20.94], [-1.26, 9.89, 21.65], [-6.3, 5.2, 22.01], [-3.78, 10.62, 23.37], [-3.78, 13.83, 23.73], [-1.4, 8.08, 24.44], [-1.49, 11.89, 25.72], [-3.8, 9.56, 26.26], [-9.07, 7.16, 28.35], [-2.38, 8.39, 28.79], [-6.25, 5.71, 29.03], [-4.21, 11.59, 28.71], [-6.3, 11.69, 6.92], [1.26, 2.05, 7.48], [1.25, 6.81, 7.61], [-6.3, 9.06, 9.08], [3.77, 5.93, 9.38], [1.26, 3.79, 10.16], [1.26, 7.76, 11.37], [-6.3, 9.89, 12.12], [-6.3, 13.1, 12.48], [1.26, 2.71, 13.83], [1.26, 5.93, 14.2], [-6.3, 8.09, 14.91], [-6.3, 12.04, 16.17], [-8.82, 9.88, 16.88], [1.26, 6.67, 17.25], [-6.3, 9.15, 18.6], [3.78, 5.93, 18.97], [1.26, 3.77, 19.67], [1.26, 7.73, 20.94], [-6.3, 9.89, 21.65], [-6.3, 13.1, 22.01], [1.26, 2.71, 23.37], [1.26, 5.93, 23.73], [-6.35, 8.01, 24.59], [-6.27, 11.93, 25.43], [-8.65, 9.76, 26.37], [0.97, 7.05, 26.93], [-5.97, 8.81, 28.52], [3.02, 7.0, 29.21], [2.11, 3.91, 28.79], [-1.26, 3.78, 6.92], [1.26, 9.96, 7.48], [-3.79, 6.81, 7.61], [-1.26, 1.15, 9.08], [-1.27, 5.93, 9.38], [-3.78, 3.79, 10.16], [-3.78, 7.76, 11.37], [-1.26, 1.98, 12.12], [-1.26, 5.2, 12.48], [1.26, 10.62, 13.83], [-3.78, 5.93, 14.2], [3.78, 8.09, 14.91], [-1.26, 4.13, 16.17], [1.26, 9.88, 16.88], [-3.78, 6.67, 17.25], [-1.26, 1.24, 18.6], [-1.26, 5.93, 18.97], [-3.78, 3.77, 19.67], [-3.78, 7.73, 20.94], [-1.26, 1.98, 21.65], [-1.26, 5.2, 22.01], [1.26, 10.62, 23.37], [-3.78, 5.93, 23.73], [3.91, 8.1, 24.66], [-0.96, 4.05, 25.59], [1.46, 10.06, 26.22], [-3.7, 5.81, 26.95], [-1.19, 2.01, 28.55], [-0.95, 5.12, 28.95], [0.48, 10.59, 28.94], [-3.47, 5.41, 41.08], [-2.75, 8.23, 40.79], [-1.67, 6.54, 38.92], [-4.55, 7.1, 38.94], [-3.47, 5.41, 36.89], [-2.75, 8.23, 36.87], [-1.65, 6.53, 34.89], [-4.56, 7.11, 34.89], [-3.47, 5.44, 32.86], [-2.76, 8.22, 32.93], [-1.76, 6.62, 30.9], [-4.48, 7.13, 30.57], [-5.63, 8.8, 41.08], [-4.91, 11.62, 40.79], [-3.83, 9.93, 38.92], [-6.71, 10.49, 38.94], [-5.63, 8.8, 36.89], [-4.91, 11.62, 36.87], [-3.86, 9.92, 34.89], [-6.72, 10.5, 34.82], [-5.62, 8.75, 32.81], [-4.89, 11.63, 32.86], [-3.83, 9.86, 30.83], [-6.62, 10.43, 30.76], [-2.03, 11.06, 41.08], [-6.35, 5.97, 40.79], [-5.27, 4.28, 38.92], [-3.11, 12.75, 38.94], [-2.03, 11.05, 36.89], [-6.35, 5.97, 36.87], [-5.26, 4.28, 34.89], [-3.14, 12.77, 34.89], [-2.06, 11.07, 32.9], [-6.37, 5.99, 32.93], [-5.25, 4.29, 30.99], [-3.05, 12.8, 30.83], [2.29, 4.28, 41.08], [3.01, 7.1, 40.79], [-5.99, 13.32, 38.92], [1.21, 5.97, 38.94], [2.29, 4.28, 36.89], [3.01, 7.1, 36.87], [-6.0, 13.31, 34.85], [1.25, 5.95, 34.86], [2.29, 4.29, 32.74], [3.01, 7.08, 32.81], [-5.82, 13.15, 30.67], [1.04, 5.97, 30.64], [-4.19, 14.44, 41.08], [-8.51, 9.36, 40.79], [-7.43, 7.67, 38.92], [-0.23, 0.33, 38.94], [-4.19, 14.44, 36.89], [-8.51, 9.36, 36.87], [-7.45, 7.7, 34.86], [-0.23, 0.33, 34.85], [-4.2, 14.46, 32.82], [-8.51, 9.37, 32.75], [-7.44, 7.7, 30.71], [-0.15, 0.36, 30.72], [0.13, 7.67, 41.08], [0.85, 10.49, 40.79], [1.93, 8.8, 38.92], [-0.95, 9.36, 38.94], [0.13, 7.67, 36.89], [0.85, 10.49, 36.87], [1.96, 8.79, 34.87], [-0.94, 9.36, 34.88], [0.17, 7.64, 32.87], [0.88, 10.51, 32.9], [1.87, 8.85, 30.79], [-0.97, 9.36, 30.98], [-1.31, 2.02, 41.08], [-0.59, 4.84, 40.79], [0.49, 3.15, 38.92], [-2.39, 3.72, 38.94], [-1.31, 2.02, 36.89], [-0.59, 4.84, 36.87], [0.51, 3.13, 34.84], [-2.36, 3.72, 34.87], [-1.33, 2.02, 32.8], [-0.57, 4.86, 32.86], [0.39, 3.12, 30.79], [-2.48, 3.73, 30.7]], "relaxed_positions_A": [[-1.26, 11.69, 6.92], [-3.78, 9.96, 7.48], [-3.79, 14.72, 7.61], [-1.26, 9.06, 9.08], [-6.31, 5.93, 9.38], [-3.78, 11.69, 10.16], [-8.82, 7.76, 11.37], [-1.26, 9.89, 12.12], [-6.3, 5.2, 12.48], [-3.78, 10.62, 13.83], [-3.78, 13.83, 14.2], [-1.26, 8.09, 14.91], [-1.26, 12.04, 16.17], [-3.78, 9.88, 16.88], [-3.78, 14.57, 17.25], [-1.26, 9.15, 18.6], [-6.3, 5.93, 18.97], [-3.78, 11.68, 19.67], [-8.82, 7.73, 20.94], [-1.26, 9.89, 21.65], [-6.3, 5.2, 22.01], [-3.78, 10.62, 23.37], [-3.78, 13.83, 23.73], [-1.37, 8.09, 24.41], [-1.51, 11.9, 25.7], [-3.78, 9.52, 26.25], [-9.04, 7.18, 28.39], [-2.39, 8.36, 28.83], [-6.27, 5.74, 29.02], [-4.17, 11.58, 28.72], [-6.3, 11.69, 6.92], [1.26, 2.05, 7.48], [1.25, 6.81, 7.61], [-6.3, 9.06, 9.08], [3.77, 5.93, 9.38], [1.26, 3.79, 10.16], [1.26, 7.76, 11.37], [-6.3, 9.89, 12.12], [-6.3, 13.1, 12.48], [1.26, 2.71, 13.83], [1.26, 5.93, 14.2], [-6.3, 8.09, 14.91], [-6.3, 12.04, 16.17], [-8.82, 9.88, 16.88], [1.26, 6.67, 17.25], [-6.3, 9.15, 18.6], [3.78, 5.93, 18.97], [1.26, 3.77, 19.67], [1.26, 7.73, 20.94], [-6.3, 9.89, 21.65], [-6.3, 13.1, 22.01], [1.26, 2.71, 23.37], [1.26, 5.93, 23.73], [-6.35, 8.01, 24.58], [-6.29, 11.94, 25.41], [-8.63, 9.75, 26.38], [1.01, 7.05, 26.94], [-5.95, 8.81, 28.53], [3.03, 7.0, 29.26], [2.11, 3.9, 28.82], [-1.26, 3.78, 6.92], [1.26, 9.96, 7.48], [-3.79, 6.81, 7.61], [-1.26, 1.15, 9.08], [-1.27, 5.93, 9.38], [-3.78, 3.79, 10.16], [-3.78, 7.76, 11.37], [-1.26, 1.98, 12.12], [-1.26, 5.2, 12.48], [1.26, 10.62, 13.83], [-3.78, 5.93, 14.2], [3.78, 8.09, 14.91], [-1.26, 4.13, 16.17], [1.26, 9.88, 16.88], [-3.78, 6.67, 17.25], [-1.26, 1.24, 18.6], [-1.26, 5.93, 18.97], [-3.78, 3.77, 19.67], [-3.78, 7.73, 20.94], [-1.26, 1.98, 21.65], [-1.26, 5.2, 22.01], [1.26, 10.62, 23.37], [-3.78, 5.93, 23.73], [3.9, 8.1, 24.61], [-0.94, 4.04, 25.58], [1.45, 10.06, 26.23], [-3.71, 5.79, 26.96], [-1.21, 2.01, 28.57], [-0.92, 5.1, 28.97], [0.46, 10.6, 28.95], [-3.48, 5.41, 41.07], [-2.76, 8.24, 40.78], [-1.67, 6.54, 38.91], [-4.55, 7.11, 38.93], [-3.47, 5.41, 36.88], [-2.75, 8.24, 36.86], [-1.65, 6.54, 34.88], [-4.56, 7.12, 34.88], [-3.47, 5.44, 32.88], [-2.76, 8.22, 32.91], [-1.78, 6.6, 30.91], [-4.5, 7.11, 30.62], [-5.64, 8.8, 41.07], [-4.92, 11.63, 40.78], [-3.83, 9.93, 38.91], [-6.71, 10.5, 38.93], [-5.63, 8.8, 36.88], [-4.91, 11.62, 36.86], [-3.86, 9.93, 34.88], [-6.72, 10.5, 34.81], [-5.63, 8.76, 32.82], [-4.89, 11.64, 32.85], [-3.86, 9.86, 30.85], [-6.62, 10.42, 30.78], [-2.04, 11.06, 41.07], [-6.36, 5.98, 40.78], [-5.27, 4.28, 38.91], [-3.11, 12.76, 38.93], [-2.03, 11.06, 36.88], [-6.35, 5.98, 36.86], [-5.27, 4.29, 34.89], [-3.13, 12.77, 34.88], [-2.06, 11.07, 32.89], [-6.36, 6.0, 32.92], [-5.26, 4.31, 31.0], [-3.04, 12.8, 30.85], [2.28, 4.28, 41.07], [3.0, 7.11, 40.78], [-5.99, 13.32, 38.91], [1.21, 5.98, 38.93], [2.29, 4.28, 36.88], [3.01, 7.11, 36.86], [-6.01, 13.31, 34.85], [1.24, 5.95, 34.86], [2.29, 4.29, 32.73], [3.0, 7.08, 32.8], [-5.79, 13.15, 30.69], [1.04, 5.98, 30.68], [-4.2, 14.45, 41.07], [-8.52, 9.37, 40.78], [-7.43, 7.67, 38.91], [-0.23, 0.33, 38.93], [-4.19, 14.45, 36.88], [-8.51, 9.36, 36.86], [-7.45, 7.69, 34.86], [-0.24, 0.34, 34.84], [-4.2, 14.47, 32.83], [-8.52, 9.38, 32.77], [-7.42, 7.7, 30.75], [-0.13, 0.37, 30.74], [0.12, 7.67, 41.07], [0.84, 10.5, 40.78], [1.93, 8.8, 38.91], [-0.95, 9.37, 38.93], [0.13, 7.67, 36.88], [0.85, 10.49, 36.86], [1.95, 8.79, 34.86], [-0.94, 9.36, 34.86], [0.16, 7.65, 32.87], [0.87, 10.52, 32.88], [1.86, 8.86, 30.79], [-0.98, 9.35, 30.98], [-1.32, 2.02, 41.07], [-0.6, 4.85, 40.78], [0.49, 3.15, 38.91], [-2.39, 3.72, 38.93], [-1.31, 2.02, 36.88], [-0.59, 4.85, 36.86], [0.5, 3.15, 34.83], [-2.37, 3.71, 34.86], [-1.34, 2.02, 32.8], [-0.57, 4.86, 32.86], [0.38, 3.13, 30.81], [-2.49, 3.75, 30.74]], "largest_force_eV_per_A": 0.016}, "notes_on_the_results": {"warnings": ["The Fermi level has reached r²SCAN's own valence band, whose carriers hold it back, so the barriers are less sure. The edges are read just behind the relaxed atoms.", "A negative barrier's size isn't reliable, since the edges were corrected after the charge had settled, and the k-mesh misses the band's extremum. It means that there is little or no barrier, and that the other is about the gap.", "The joined cell has rearranged, moving an atom of Ca in Ca₂Sn by 1.7 Å, and another search could end elsewhere."]}, "run_times": ["structure search with the learned potential PET-MAD and D3 (174 atoms): 283 s on 16 vCPUs (AMD EPYC).", "r²SCAN+rVV10 potentials and edges of a bulk crystal in our DFT code (12 atoms): 7 s on 16 vCPUs (AMD EPYC).", "HSE06 band edges of a bulk crystal in our DFT code (12 atoms): 13 s on 16 vCPUs (AMD EPYC).", "r²SCAN+rVV10 relaxation of a slab in our DFT code, 5 runs (84 to 174 atoms): 89 to 1,213 s each on 16 vCPUs (AMD EPYC, Intel Xeon).", "r²SCAN+rVV10 single point of a slab in our DFT code, 2 runs (174 atoms): 394 to 849 s each on 60 vCPUs (Intel Xeon).", "r²SCAN+rVV10 single point of a slab in our DFT code, 3 runs (84 to 90 atoms): 188 to 402 s each on 16 vCPUs (Intel Xeon)."]}